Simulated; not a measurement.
{"subject": "a clean grain boundary", "material": "TiSi2 (C54)", "boundary": "(032) twin boundary", "method": "Plane-wave PAW DFT in our DFT code, at 0 K, without vibrations or spin–orbit coupling. The cell is a periodic bicrystal of 132 atoms, with two equivalent boundaries about 13 Å apart. r²SCAN relaxed its atoms (to 0.01 eV/Å, from a shaken start in place of the program's test for saddles) and its third vector, with the other two held at r²SCAN's bulk lattice. The boundary's energy is the bicrystal's excess over the perfect crystal, on the same k-points in the plane. The work of separation is the energy to part one boundary into two faces in the same repeat, so it has no plastic work and no larger reconstruction. The faces are as the cut leaves them, and may keep part of the boundary. They may also be rough, or rebuild within that repeat as they relax. r²SCAN relaxed the faces on a coarser mesh, and their energy is on the bicrystal's. The values in PBEsol and RPBE are single points on r²SCAN's structures, scaled evenly to each method's own bulk volume. The bicrystal's mesh has 54 k-points, a Gaussian smearing of 0.15 eV is extrapolated to none, and the smooth cutoff's middle is 450 eV in r²SCAN, 450 eV in PBEsol and 450 eV in RPBE. The search for lower electronic states was on for these energies.", "search": "Potentials only proposed the structures. 592 trials, many with annealing, varied the grains' slide and the boundary's number of atoms, in one coincidence cell alone, at the crystal's own composition. Most ran on the learned potential NEP89, and the learned potential PET-MAD ranked the best. The first two searches, which were independent, ended on the same energy. r²SCAN relaxed 4 candidates, and this is the lowest that ended soundly, or the simplest within 0.003 J/m² plus 0.7% of it. The cut is the weaker in r²SCAN of the two weakest that the potential found in 823 trials, in the boundary's own repeat and a larger one. It tried flat and wavy cuts, and others from annealing which side each atom goes to, on a fitted count of broken bonds.", "lab_check": "Our energies of conducting compounds' boundaries have no lab check, as we found no usable measurement.", "our_tests": "These are of samples from all our crystals. Of 62 boundaries searched again, about three times as long and from other seeds, 4 fell by 3 to 5% in energy and no other by over 1%. In 30, grains 1.7 times as thick changed the energy by 1.3% on average (at most 6.5%), and the excess volume by 0.03 Å (10% of its mean). Relaxing 13 again, with no symmetry and the program's own tolerances and test for saddles, left 12 within 0.5%, while one grain of the other transformed. On six, VASP's r²SCAN was within 3% of our DFT code's in the work of separation, and in the energy within 4%, or 0.003 J/m² for a twin of 0.02.", "doubts": ["Its work of separation is an upper bound, as a larger repeat or a further search may find a weaker cut."], "geometry": {"relation": "The upper grain is the lower one turned by 180° about the boundary's normal.", "disorientation_deg": 66, "lower_grain's_directions": {"x": "[100]", "y": "[02-3]"}, "r²SCAN_lattice_constants_A": [4.779, 8.228, 8.521], "space_group": "Fddd", "in_series": ["twins by 180° about the boundary's normal"]}, "boundary_energy_J_m2": {"r²SCAN": 1.231, "PBEsol": 1.218, "RPBE": 1.105}, "work_of_separation_J_m2": {"r²SCAN": 2.68, "PBEsol": 3.27, "RPBE": 2.35}, "agreement": "The methods agree on the sign of the boundary's energy, and span 10% of r²SCAN's value. The methods agree on the sign of the work of separation, and span 34% of r²SCAN's value.", "r²SCAN_plain_faces": {"about": "r²SCAN relaxed the perfect crystal's slab, 14 Å thick or more and in its smallest repeat, at the flat cut on this plane that the potential found weakest. Where the grains' planes differ, it's the mean of their two slabs. The work to those faces is the work of that cleaving less the boundary's energy.", "work_of_cleaving_the_perfect_crystal_J_m2": 4.15, "work_of_separation_to_those_faces_J_m2": 2.92}, "r²SCAN_form": {"about": "A bond joins unlike atoms within 3.47 Å, so any between like atoms go uncounted. An atom is disturbed if its nearest shells, of twelve or more atoms, lie, as a root mean square, over a tenth of the shortest bond from their places in either grain. A hole's radius is the distance from its middle to the nearest nucleus. Counts are for one boundary.", "excess_volume_A3_per_A2": 0.11, "repeat_in_coincidence_cells": 1, "repeat's_area_A2": 72.6, "the_boundary's_plane_is": "no mirror or glide plane", "disturbed_atoms_per_nm2": 34.4, "net_bonds_missing_per_nm2": 8.3, "bonds_cut_in_separation_per_nm2": 30.3, "shortest_distances_A": {"bicrystal": {"Si–Si": 2.38, "Si–Ti": 2.51, "Ti–Ti": 2.65}, "bulk": {"Si–Si": 2.52, "Si–Ti": 2.55, "Ti–Ti": 3.19}}, "roomiest_hole's_radius_A": {"bicrystal": 2.05, "bulk": 1.74}}, "r²SCAN_sites": {"about": "The 12 most disturbed of the boundary's unlike sites, and then the bulk's.", "columns": ["element", "height_over_the_boundary_A", "in_each_repeat", "bonds", "shortest_bond_A", "mean_bond_A", "voronoi_volume_A3", "bader_charge_e", "moment_muB"], "rows": [["Ti", 0.0, 1, 10, 2.57, 2.7, 14.8, 1.24, 0.01], ["Si", 0.0, 1, 6, 2.59, 2.73, 14.8, -0.78, 0.0], ["Si", 0.0, 1, 4, 2.66, 2.69, 14.9, -0.38, 0.0], ["Ti", 0.71, 2, 8, 2.53, 2.69, 14.7, 1.12, 0.18], ["Si", 0.58, 2, 3, 2.53, 2.61, 14.5, -0.42, 0.0], ["Si", 0.67, 2, 5, 2.54, 2.74, 14.6, -0.59, 0.0], ["Si", 1.19, 2, 6, 2.56, 2.75, 14.2, -0.65, 0.0], ["Si", 1.25, 2, 3, 2.59, 2.66, 14.3, -0.41, 0.0], ["Si", 1.82, 2, 6, 2.51, 2.64, 13.9, -0.85, 0.01], ["Ti", 1.32, 2, 9, 2.51, 2.71, 14.4, 1.13, -0.08], ["Si", 1.84, 2, 4, 2.61, 2.65, 13.8, -0.5, 0.0], ["Ti", 1.8, 2, 10, 2.56, 2.67, 14.2, 1.25, 0.0], ["Ti", "bulk", null, 10, 2.55, 2.67, 14.0, 1.25, 0.0], ["Si", "bulk", null, 5, 2.55, 2.67, 13.9, -0.62, 0.0]]}, "r²SCAN_other_forms": [{"repeat_in_coincidence_cells": 1, "boundary_energy_J_m2": 1.306, "excess_volume_A3_per_A2": 0.1}, {"repeat_in_coincidence_cells": 1, "boundary_energy_J_m2": 1.35, "excess_volume_A3_per_A2": 0.11}], "r²SCAN_structure": {"about": "The relaxed bicrystal, in Cartesian Å. One boundary lies at z = 12.79, and the other at about 0.", "cell": [[4.779, 0.0, 0.0], [-2.389, 15.201, 0.0], [0.0, 0.0, 25.581]], "atoms": ["Si 1.19 11.26 0.00", "Si 1.19 1.15 0.00", "Ti 3.58 6.12 0.00", "Si 2.37 3.94 0.58", "Si 2.53 14.00 0.67", "Ti -0.01 9.07 0.71", "Si 1.28 6.90 1.19", "Si 3.65 1.82 1.25", "Ti -1.08 11.84 1.32", "Ti 0.10 14.76 1.80", "Si 2.41 9.66 1.82", "Si 0.08 4.78 1.84", "Si 1.27 12.54 2.31", "Ti 1.26 2.46 2.31", "Si -1.17 7.56 2.37", "Si 0.08 0.24 2.83", "Ti 2.43 5.39 2.89", "Si 0.07 10.44 3.06", "Si 3.64 3.19 3.40", "Ti 1.24 8.27 3.55", "Si -1.11 13.37 3.58", "Si 0.04 6.11 4.07", "Ti 2.46 11.18 4.10", "Si 2.46 1.07 4.11", "Ti 1.28 14.09 4.66", "Si -1.15 9.00 4.68", "Si 1.25 3.98 4.68", "Ti 0.06 1.78 5.19", "Si 0.07 11.93 5.26", "Si 2.45 6.86 5.27", "Si -1.11 14.81 5.79", "Ti 3.65 4.68 5.80", "Si 1.25 9.79 5.87", "Si 2.45 2.50 6.33", "Ti 0.07 7.60 6.40", "Si 2.45 12.70 6.46", "Si 1.25 5.41 6.92", "Ti -1.13 10.52 6.99", "Si 3.66 0.39 7.00", "Si 2.45 8.34 7.52", "Si 0.07 3.27 7.54", "Ti 0.06 13.42 7.60", "Si 1.25 11.22 8.11", "Si 3.62 6.20 8.11", "Ti 1.28 1.11 8.13", "Si 2.46 14.13 8.68", "Ti 2.46 4.02 8.69", "Si 0.04 9.10 8.72", "Si 3.67 1.83 9.21", "Ti 1.24 6.93 9.24", "Si -1.13 12.01 9.39", "Si 0.07 4.76 9.73", "Ti 2.43 9.81 9.90", "Si 0.08 14.96 9.96", "Si -1.17 7.64 10.42", "Ti 1.26 12.74 10.48", "Si 1.27 2.67 10.48", "Si 0.08 10.42 10.95", "Si 2.41 5.55 10.97", "Ti 0.10 0.44 10.99", "Ti 3.70 3.36 11.47", "Si -1.13 13.39 11.54", "Si 1.28 8.30 11.60", "Ti -0.01 6.13 12.09", "Si 2.53 1.20 12.12", "Si 2.37 11.26 12.21", "Si 1.19 3.94 12.79", "Si 1.19 14.05 12.79", "Ti -1.19 9.08 12.79", "Si 0.02 11.26 13.37", "Si -0.14 1.20 13.46", "Ti 2.40 6.13 13.50", "Si 1.11 8.30 13.98", "Si -1.26 13.39 14.04", "Ti 3.47 3.36 14.11", "Ti 2.29 0.44 14.59", "Si -0.02 5.55 14.61", "Si 2.31 10.42 14.63", "Si 1.12 2.67 15.10", "Ti 1.13 12.74 15.10", "Si 3.56 7.64 15.16", "Si 2.31 14.96 15.62", "Ti -0.05 9.81 15.68", "Si 2.32 4.76 15.85", "Si -1.26 12.01 16.19", "Ti 1.15 6.93 16.34", "Si 3.50 1.83 16.37", "Si 2.34 9.10 16.86", "Ti -0.07 4.02 16.89", "Si -0.07 14.13 16.90", "Ti 1.11 1.11 17.45", "Si 1.14 11.22 17.47", "Si 3.54 6.20 17.47", "Ti 2.33 13.42 17.99", "Si 2.32 3.27 18.05", "Si -0.06 8.34 18.06", "Si 3.50 0.39 18.58", "Ti -1.26 10.52 18.59", "Si 1.14 5.41 18.66", "Si -0.06 12.70 19.12", "Ti 2.32 7.60 19.19", "Si -0.06 2.50 19.25", "Si 1.14 9.79 19.71", "Ti 3.52 4.68 19.78", "Si -1.27 14.81 19.79", "Si -0.06 6.86 20.31", "Si 2.32 11.93 20.33", "Ti 2.33 1.78 20.39", "Si 1.14 3.98 20.90", "Si -1.23 9.00 20.90", "Ti 1.11 14.09 20.92", "Si -0.07 1.07 21.47", "Ti -0.07 11.18 21.48", "Si 2.34 6.11 21.51", "Si -1.28 13.37 22.00", "Ti 1.15 8.27 22.03", "Si 3.52 3.19 22.18", "Si 2.32 10.44 22.52", "Ti -0.05 5.39 22.69", "Si 2.31 0.24 22.75", "Si 3.56 7.56 23.21", "Ti 1.13 2.46 23.27", "Si 1.12 12.54 23.27", "Si 2.31 4.78 23.74", "Si -0.02 9.66 23.76", "Ti 2.29 14.76 23.78", "Ti -1.31 11.84 24.26", "Si 3.52 1.82 24.33", "Si 1.11 6.90 24.40", "Ti 2.40 9.07 24.88", "Si -0.14 14.00 24.91", "Si 0.02 3.94 25.00"]}, "notes_on_the_results": {"doubts": ["In r²SCAN the bicrystal is spin-polarised.", "In r²SCAN and RPBE the cleaved cell is spin-polarised."]}, "run_times": ["search for the boundary's low forms, on the learned potential NEP89 (in LAMMPS) and the learned potential PET-MAD, 2 runs: 544 to 1,040 s each on 16 vCPUs (AMD EPYC).", "r²SCAN relaxation of the bulk, in our DFT code (6 atoms): 95 s on 16 vCPUs (AMD EPYC).", "r²SCAN relaxation of one form of the boundary, with single points of it and of the perfect crystal, in our DFT code, 4 runs (132 atoms): 181 to 324 s each on 32 vCPUs (AMD EPYC).", "r²SCAN single points of the bicrystal and the perfect crystal, in our DFT code, 3 runs (132 atoms): 531 to 938 s each on 32 vCPUs (AMD EPYC).", "search for the weakest cut, on the learned potential PET-MAD, 2 runs (132 to 264 atoms): 217 to 385 s each on 16 vCPUs (AMD EPYC).", "r²SCAN relaxation and single point of the cleaved cell, in our DFT code, 2 runs (132 atoms): 2,720 to 2,819 s each on 32 vCPUs (AMD EPYC).", "search for the weakest cut, by annealing on broken bonds and then on the learned potential PET-MAD, 2 runs (132 to 264 atoms): 458 to 974 s each on 16 vCPUs (AMD EPYC).", "r²SCAN relaxation and single point of the cleaved cell, in our DFT code, 3 runs (78 to 132 atoms): 66 to 292 s each on one H100.", "PBEsol relaxation of the bulk, in our DFT code (6 atoms): 78 s on 16 vCPUs (AMD EPYC).", "PBEsol single points of the bicrystal and the perfect crystal, in our DFT code (132 atoms): 372 s on 32 vCPUs (AMD EPYC).", "PBEsol single point of the cleaved cell, in our DFT code (132 atoms): 35 s on one H100.", "RPBE relaxation of the bulk, in our DFT code (6 atoms): 65 s on 16 vCPUs (AMD EPYC).", "RPBE single points of the bicrystal and the perfect crystal, in our DFT code (132 atoms): 323 s on 32 vCPUs (AMD EPYC).", "RPBE single point of the cleaved cell, in our DFT code (132 atoms): 46 s on one H100.", "search for the perfect crystal's weakest flat cut, on the learned potential PET-MAD (78 atoms): 48 s on 8 vCPUs (Intel Xeon)."]}